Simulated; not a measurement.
{"formula": "V12Pt3Al", "space_group": "Pmmm", "property": "plasma frequency and Fermi velocity", "method": {"name": "r²SCAN", "program": "The DFT code and BoltzTraP2 26.3.1", "known_error": "In our tests on 28 metals, its plasma frequencies missed the measured ones by 13% in the median and were mostly too high, most of all in the magnets Fe and FeSn, at 1.7 and 2.6 times the measured."}, "notes": ["BoltzTraP2 interpolated the bands from 5334 irreducible k-points. The sums over the Fermi surface are at 300 K, without spin–orbit coupling. The plasma frequency is Drude's, unscreened. All electrons are taken to have one mean free path λ, which isn't calculated. Correlations that make electrons heavier are left out.", "These are the figures of the magnetic order that is given, and can change much with that order."], "caution": "The crystal's structure or ground state is in some doubt; see the notes after the results.", "values": {"plasma_frequency_eV": 2.08, "rms_fermi_velocity_1e5_m_per_s": 1.57, "resistivity_times_mean_free_path_1e-16_ohm_m2": 19.9, "lowest_plasma_frequency_eV": 1.74, "highest_plasma_frequency_eV": 2.37, "resistivity_times_mean_free_path_along_best_axis_1e-16_ohm_m2": 16.4, "resistivity_times_mean_free_path_along_worst_axis_1e-16_ohm_m2": 27.0}, "structure": {"cell": {"a": 4.769, "b": 4.782, "c": 9.579}, "sites": [["V", "2i", 0.2498, 0, 0], ["V", "2j", 0.2515, 0, 0.5], ["V", "2r", 0, 0.5, 0.1211], ["V", "2r", 0, 0.5, 0.3699], ["V", "4v", 0.5, 0.2491, 0.2525], ["Pt", "1f", 0.5, 0.5, 0], ["Pt", "2q", 0, 0, 0.2485], ["Al", "1h", 0.5, 0.5, 0.5]], "relaxed_in": "r²SCAN", "starting_structure": "a guess, made by putting other elements into another crystal's structure, and relaxing or resizing it with learned potentials"}, "ground_state": {"method": "r²SCAN", "program": "dft", "energy_above_hull_meV_per_atom": 22, "magnetic_order": "antiferromagnetic", "kind_of_order_is_decided_in_this_method": false}, "notes_on_the_results": {"notes": ["The plasma frequency is 2.37 eV along a, 2.09 along b and 1.74 along c, with a root mean square of 2.08. On their own k-mesh, these sums have 0.92 states per eV and atom at the Fermi level.", "The resistivity times λ is 16.4 × 10⁻¹⁶ Ω m² along a, 18.9 along b and 27.0 along c, with a harmonic mean of 19.9.", "The remaining notes are on the crystal's structure and ground state.", "The magnetic order is undecided, since the lowest states are too close to rank with confidence. DFT often gives a metal weak moments that the real one lacks, so this one's may not be real."]}, "run_times": {"this_property": ["r²SCAN single point with band energies, 25 runs (16 atoms, 448 k-points, spin-polarised): from 3.0 min (bands at 273 k-points) to 5.6 min (bands at 398 k-points) on 16 vCPUs (AMD EPYC), summing to 95 min.", "BoltzTraP2, band interpolation and Boltzmann transport, 4 runs (16 atoms): from 6 s (24 bands, 103 irreducible k-points) to 22 s (26 bands, 1,991 irreducible k-points) on 4 vCPUs (Intel Xeon), summing to 41 s.", "BoltzTraP2, band interpolation and Boltzmann transport (16 atoms, 26 bands, 5,334 irreducible k-points): 79 s on 32 vCPUs (Intel Xeon).", "Together these used 26 vCPU-hours."]}}